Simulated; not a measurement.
{"reaction": "IrClF5 + HCl → IrCl2F4 + HF", "what": "Protolysis in the gas: the Cl of HCl takes the place of F on Ir, and that leaves with its H.", "about": "One reaction of two uncharged molecules in the gas. The first is a precursor for atomic layer or chemical vapour deposition, a fragment of one or the product of its earlier exchanges, and the other a co-reactant, etchant, by-product or radical that it may meet. Such reactions run where doses overlap, and are only analogues of those on a surface. The reaction was listed by rule, so the same pair may react faster in another way, and its molecules may never have been made. Each is taken as a monomer, though some, such as BH3 and many of Al's, dimerise. Formulas show which atoms are joined, and no multiple bonds.", "method": {"program": "PySCF 2.15.1, in Gaussian basis sets with density fitting. Elements beyond Kr have scalar-relativistic core potentials, and lighter ones no relativity.", "search": "The learned potential OrbMol-v2 searched each molecule's shapes, conformers and spins. It sought the path from random guesses with the bonds half made, and by drawing the free molecules together, and followed each saddle down on both sides. Isomers of one complex are taken to interconvert freely.", "structures": "The lowest few forms of each molecule and the lowest path's saddles were relaxed in ωB97X-D3(BJ), in def2-TZVP with def2-SVP on C and H. So were that path's intermediates, and the reactants' complex and the deepest one where the potential binds them by over 34 kJ/mol, in one whole spin. That functional also gave the harmonic vibrations (by finite differences), the dipoles, the Mayer bond orders and the Hirshfeld charges, whose free atoms are spherical, spin-restricted Hartree–Fock ones.", "energies": "Single points on those structures in def2-TZVPD, with no counterpoise correction. ωB97M-V is the main method, and each molecule has the spin that is lowest in it. Open shells are unrestricted, and so is a singlet saddle, pair's complex or molecule with a partly filled d shell, where ωB97X-D3(BJ) finds that lower. Those states were tested for stability only in that functional, from which the others start. The d⁰ molecules of Cr, Ru and Os were tested too, unless a doubt says otherwise, but are taken as open shells only where all four functionals prefer that by 8 kJ/mol or more, since exact exchange favours it. Other singlet molecules are restricted and untested. r²SCAN has no exact exchange, and usually puts barriers too low. Spin–orbit coupling is left out, but for the levels of free O, OH and halogen atoms, which are from separate first-order PBE0 runs in our DFT code.", "CCSD(T)": "On restricted Hartree–Fock orbitals with a frozen core, in def2-TZVPP, plus MP2's change on going to def2-QZVPP. It isn't extrapolated to a complete basis. Transition metals' outer s and p shells, and the d shells of Ga to Br and In to I, are correlated in these valence bases with no counterpoise correction, which overbinds their saddles and complexes (by up to 26 kJ/mol, or 39%, in a few tests in MP2).", "thermal_terms": "Ideal gases at 1 bar, of rigid rotors with unscaled harmonic vibrations, each in one conformer. The entropy of modes under about 100 cm⁻¹ is damped by Grimme's formula. All the methods share these terms.", "rates": "Transition-state theory from the free reactants over each saddle, with Eckart's tunnelling. That is in series with their meeting, as hard spheres 5 Å across, and with the products' parting, by detailed balance with such a meeting (or for a single product, with its falling apart at kT/h). They're forward rates, in the limit of high pressure, with any complex in a steady state. An error of 10 kJ/mol changes one eightfold at 300 °C. The shared entropies' error can be tenfold too, and isn't in the spread."}, "known_errors": ["Against measurements on small molecules, ωB97M-V missed three of our five marks. Its reaction enthalpies are off by 7 kJ/mol on average (8%) in 27 cases with no transition metal, which passed, and by 20 (24%) in 14 with one, which missed. Its 16 rates of abstraction are off threefold on average, which passed. Its 12 other rates are off twentyfold, and their changes between like cases by 106%, which missed. The worst are its only two of transition metals: Ti(NMe2)4 with NH3 is ten million times too slow, for no known reason, and Fe(CO)4 with H2, which changes spin, 20,000 times too fast. Its 20 activation energies are off by 7 kJ/mol (42%), which missed. In that order CCSD(T), which lacks that Ti case, is off by 6%, 16%, elevenfold, eightfold and 21%. Four more cases have no calculated rate. Nearly all the rates are of silanes and germanes, and none is of Mo, W, Ru, Rh or Ir, nor of an exchange between centres, a silylation, an addition to an oxo or a transfer of O.", "In 47 random cases with a rate, most of them small, a separate search from other random starts gave one over ten times higher in 1 (2%), by 300,000 times, and over ten times lower in 2.", "DFT refines only the potential's lowest saddle for a stage, unless that fails. "], "molecules": {"IrClF5": {"spin": "quartet", "reacting_bonds": ["Ir–F 1.84 Å, order 0.93"], "charges_e": ["Ir +0.78"], "dipole_D": 1.96, "symmetry_number": 4}, "HCl": {"spin": "singlet", "reacting_bonds": ["H–Cl 1.28 Å, order 0.99"], "dipole_D": 1.26, "symmetry_number": 1}, "IrCl2F4": {"spin": "quartet", "reacting_bonds": ["Ir–Cl 2.20 Å, order 1.14"], "charges_e": ["Ir +0.71"], "dipole_D": 2.54, "symmetry_number": 2}, "HF": {"spin": "singlet", "reacting_bonds": ["H–F 0.93 Å, order 0.97"], "dipole_D": 1.9, "symmetry_number": 1}}, "reaction_enthalpy_at_298_K_kJ_mol": {"ωB97M-V": -28.5, "PW6B95-D3(BJ)": -38.9, "PBE0-D3(BJ)": -39.2, "r²SCAN-D4": -30.0, "CCSD(T)": -41.0, "range": "12.5 kJ/mol, 35% of their mean size", "signs": "agree"}, "of_which_zero_point_kJ_mol": 3.3, "reaction_entropy_at_298_K_J_mol_K": 5.0, "ωB97M-V_reaction_free_energy_at_1_bar_kJ_mol": {"100 °C": -30.3, "200 °C": -30.8, "300 °C": -31.4, "400 °C": -31.9}, "paths": [{"whole_spin": "quartet", "tries": 192, "path": "The lowest found. A lower one may exist.", "stages": [{"no_saddle_in_DFT": "The potential has one between the reactants' complex and an intermediate that of the reacting bonds has only the old Ir–F and the new H–F. DFT converged one from it, but its descents didn't reach those minima.", "electronic_energy_of_the_potentials_saddle_over_the_free_reactants_kJ_mol": {"ωB97M-V": 6.1, "PW6B95-D3(BJ)": 18.8, "PBE0-D3(BJ)": 19.7, "r²SCAN-D4": 39.1, "range": "33.0 kJ/mol, 158% of their mean size", "signs": "agree"}}, {"saddle_between": "an intermediate that of the reacting bonds has only the old Ir–F and the new H–F and the products' complex, by descents in DFT", "imaginary_mode_cm-1": "109i", "enthalpy_over_the_free_reactants_at_298_K_kJ_mol": {"ωB97M-V": 51.5, "PW6B95-D3(BJ)": 72.9, "PBE0-D3(BJ)": 87.5, "r²SCAN-D4": 127.2, "CCSD(T)": 63.4, "range": "75.7 kJ/mol, 94% of their mean size", "signs": "agree"}, "of_which_zero_point_kJ_mol": 7.0, "entropy_at_298_K_J_mol_K": -112.2, "parting": ["Ir–F 2.66 Å, order 0.14", "H–Cl 3.78 Å, order 0.00"], "forming": ["Ir–Cl 3.06 Å, order 0.16", "H–F 0.95 Å, order 0.89"], "charge_on_the_first_reactants_atoms_e": -0.23, "spin_on_them": 2.07}]}], "rates": {"°C": [100, 200, 300, 400], "log10_rate_constant_cm3_per_molecule_and_s": {"ωB97M-V": [-19.6, -18.0, -16.9, -16.1], "PW6B95-D3(BJ)": [-22.6, -20.3, -18.9, -17.8], "PBE0-D3(BJ)": [-24.6, -21.9, -20.2, -18.9], "r²SCAN-D4": [-30.2, -26.3, -23.8, -22.0], "CCSD(T)": [-21.3, -19.3, -18.0, -17.1], "range": [10.6, 8.3, 6.9, 5.9]}, "ωB97M-V_log10_chance_per_collision": [-10.2, -8.6, -7.6, -6.9], "ωB97M-V_limited_at_300_°C_by": "a saddle", "ωB97M-V_tunnelling_factor_at_the_highest_saddle": [1.0, 1.0, 1.0, 1.0]}, "doubts": ["An open 5d shell has strong spin–orbit coupling, which is left out, and can move these energies by tens of kJ/mol.", "Some of these results are doubtful; see the notes after them."], "notes_on_the_results": {"doubts": ["A stage of the quartet path has no saddle in DFT, and its rate takes that stage to be no bottleneck."]}, "run_times": ["search over shapes, conformers and spins, with the learned potential OrbMol-v2, 4 runs (2 to 7 atoms): 10 to 34 s each on 4 vCPUs (AMD EPYC).", "ωB97X-D3(BJ) relaxations and vibrations, and single points in four functionals, in PySCF, 2 runs (7 atoms): 5,541 to 5,598 s each on 16 vCPUs (AMD EPYC).", "ωB97X-D3(BJ) relaxations and vibrations, and single points in four functionals, in PySCF, 2 runs (2 atoms): 8 to 10 s each on 4 vCPUs (AMD EPYC).", "search for a reaction's path, with the learned potential OrbMol-v2, 2 runs (9 atoms): 190 to 304 s each on 16 vCPUs (AMD EPYC).", "ωB97X-D3(BJ) saddle search and vibrations, and single points in four functionals, in PySCF, 2 runs (9 atoms): 4,107 to 5,048 s each on 8 vCPUs (AMD EPYC).", "ωB97X-D3(BJ) relaxation of a complex, its vibrations, and single points in four functionals, in PySCF, 2 runs (9 atoms): 2,487 to 2,518 s each on 8 vCPUs (AMD EPYC).", "CCSD(T) in a triple-zeta basis, and MP2 in that and a quadruple-zeta one, in PySCF (9 atoms): 20,282 s on 32 vCPUs (Intel Xeon).", "CCSD(T) in a triple-zeta basis, and MP2 in that and a quadruple-zeta one, in PySCF, 2 runs (7 atoms): 5,488 to 6,000 s each on 16 vCPUs (AMD EPYC).", "CCSD(T) in a triple-zeta basis, and MP2 in that and a quadruple-zeta one, in PySCF, 2 runs (2 atoms): 4 s each on 4 vCPUs (AMD EPYC).", "search for forms with the ligands in other places, with the learned potential OrbMol-v2 (7 atoms): 13 s on 4 vCPUs (AMD EPYC)."]}